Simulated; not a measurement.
{"property": "nucleation of a metal on a surface: a small cluster, flat against heaped", "metal": "Rh", "atoms": 3, "substrate": "monolayer MoSe₂", "series": ["Rh clusters on monolayer MoSe₂, by the number of atoms", "Clusters of 3 atoms on monolayer MoSe₂, by the metal", "Clusters of 3 Rh atoms, by the substrate"], "slab": "It's one free-standing layer. Its cell has 48 atoms.", "method": "Plane-wave PAW DFT, with a dipole correction, a 2×2 k-mesh and 0.03 eV of Gaussian smearing, from which the energies are extrapolated to none. r²SCAN+rVV10 (cutoff 450 eV) chose the structures. PBEsol (420 eV) and rev-vdW-DF2 (420 eV) relaxed those again wherever they give a value, with no wider search. Each of these has its own lattice constant. In the DFT code each final energy had a search for lower electronic states with collinear spins, which doesn't try every magnetic order. There is no spin–orbit, zero-point or thermal term, and no vibrations were calculated. The free atom is in each method's lowest state, which needn't be the real atom's.", "search": "The learned potentials PET-MAD-S v1.6.0 and PET-OMat-S v1.0.0 (with D3) and a third one relaxed 390 random, grown and altered starts, and any that split or came within 4.3 Å of its periodic image was dropped. r²SCAN+rVV10 at 450 eV on a 1×1 k-mesh shifted off Γ began to relax 17 of their low structures, and went on with 6, of which 3 had the full settings. A potential also chose some of the relaxations' steps, but every structure here ends on DFT's own forces (at most 0.06 eV/Å, or 0.08 in the other relaxed methods).", "definitions": "A cluster is heaped if an atom sits on top of others, or stands over 1.2 Å above one and clearly further from the slab, so an upright one counts. Any other is called flat, and can be tilted, puckered or even three-dimensional. Either may be a saddle. One under which a bond of the slab has parted counts apart, as reacted. Reactions, alloying and defects weren't searched for. But for their difference, the energies are of the lower of flat and heaped, and a positive binding is a gain.", "known_errors": "This method missed our own marks against measurements. In r²SCAN+rVV10, dimers' binding on metals had a median error of 47% (0.09 eV; always guessing the measured median gives 34%), too strong in 6 of 14, with the right sign in 10 of 11 changes over 0.1 eV. Lone atoms' binding, nearly all on metals, had a median error of 26% (0.53 eV; always guessing the measured median gives 15%), too strong in 21 of 26, with the right sign in 48 of 62 changes over 0.1 eV. Whether the flat cluster of six is the lower gave the observed wetting in 50 of 59 pairs, and wrongly said 'wets' in 9 and 'does not wet' in 0, while guessing that metals alone are wetted gets 50. No nitride, silica or passivated face was among these. A search of twice the effort from another seed, on 25 random pairs of this sort, ended over 0.1 eV lower for 8 of 129 structures and as much higher for 1 (by at most 1.2 eV, or 11% of that one's binding against free atoms). It found 6 forms that the first hadn't, and missed 3. With a denser mesh (and a metal one layer thicker) or a wider sheet, the binding per atom of 12 clusters of four against free atoms moved by at most 0.09 eV (2%). Heaped less flat moved by at most 0.11 eV (10% of its mean size), but for one case whose new search missed the lowest heap, by 2.0 eV.", "doubts": ["Some of these results are doubtful; see the notes after them."], "energies_eV": {"heaped less flat, for the whole cluster (positive if flat is lower)": {"r²SCAN+rVV10": 0.22, "PBEsol": 0.47, "rev-vdW-DF2": 0.17}, "binding per atom, against lone adatoms": {"r²SCAN+rVV10": 0.46, "PBEsol": 0.5, "rev-vdW-DF2": 0.46}, "binding of the last atom, against a lone adatom": {"r²SCAN+rVV10": 0.84, "PBEsol": 0.9, "rev-vdW-DF2": 0.81}, "energy per atom over the bulk metal": {"r²SCAN+rVV10": 2.64, "PBEsol": 2.64, "rev-vdW-DF2": 2.65}, "binding per atom, against free atoms": {"r²SCAN+rVV10": 3.14, "PBEsol": 4.04, "rev-vdW-DF2": 3.46}}, "agreement_on_the_sign": {"heaped less flat, for the whole cluster (positive if flat is lower)": "all 3 methods agree", "binding per atom, against lone adatoms": "all 3 methods agree"}, "reacted_over_the_lowest_intact_in_r²SCAN+rVV10_eV": -1.41, "structures_in_r²SCAN+rVV10": {"surface_cell_ang": [[13.22, 0.0], [6.61, 11.44]], "flat": {"shape": "planar", "raised_atoms": 0, "distances_between_neighbours_ang": [3.0, 3.0, 3.0], "each_atom's_nearest_in_the_slab_ang": ["Se 2.31, Se 2.31, Se 2.48", "Se 2.31, Se 2.31, Se 2.48", "Se 2.31, Se 2.31, Se 2.48"], "heights_over_the_clean_slab's_highest_atom_but_H_ang": [1.28, 1.28, 1.28], "largest_move_of_a_slab_atom_but_H_ang": 0.22, "bader_charge_e": 0.07, "atoms'_Hirshfeld_moments_muB": [0.7, 0.7, 0.7], "moment_of_the_cell_muB": 3.0, "highest_filled_and_lowest_empty_level_on_the_mesh_from_the_vacuum_eV": [-4.69, -4.43], "binding_within_the_cluster_lifted_off_and_frozen_eV": 3.5, "binding_of_that_frozen_cluster_to_the_slab_eV": 5.93, "distance_to_its_periodic_image_ang": 10.2, "atoms_from_its_middle_ang": ["Rh 0.00 -1.73 0.00", "Rh -1.50 0.87 0.00", "Rh 1.50 0.87 0.00"], "nearest_slab_atoms_ang": ["Se 0.00 2.12 -1.23", "Se 1.84 -1.06 -1.23", "Se -1.83 -1.06 -1.23", "Se 0.00 -3.89 -1.22", "Se 3.37 1.95 -1.22", "Se -3.37 1.95 -1.22", "Mo 1.68 0.97 -2.88", "Mo 0.00 -1.94 -2.88", "Mo -1.68 0.97 -2.88"]}, "heaped": {"shape": "planar", "raised_atoms": 1, "distances_between_neighbours_ang": [2.43, 2.43, 3.28], "each_atom's_nearest_in_the_slab_ang": ["Se 2.33, Se 2.37, Se 2.41", "Se 2.33, Se 2.37, Se 2.41", "Se 3.38"], "heights_over_the_clean_slab's_highest_atom_but_H_ang": [1.32, 1.32, 3.04], "largest_move_of_a_slab_atom_but_H_ang": 0.15, "bader_charge_e": 0.09, "atoms'_Hirshfeld_moments_muB": [0.4, 0.4, 1.7], "moment_of_the_cell_muB": 3.0, "highest_filled_and_lowest_empty_level_on_the_mesh_from_the_vacuum_eV": [-4.71, -4.22], "binding_within_the_cluster_lifted_off_and_frozen_eV": 4.87, "binding_of_that_frozen_cluster_to_the_slab_eV": 4.35, "distance_to_its_periodic_image_ang": 9.9, "atoms_from_its_middle_ang": ["Rh 0.97 1.34 -0.57", "Rh -0.68 -1.51 -0.57", "Rh -0.29 0.17 1.15"], "nearest_slab_atoms_ang": ["Se 1.08 -0.62 -1.84", "Se -0.75 2.38 -1.83", "Se -2.44 -0.54 -1.83", "Se -0.68 -3.56 -1.83", "Se 2.75 2.37 -1.83", "Mo 1.01 1.37 -3.49", "Mo -0.69 -1.56 -3.49"]}, "reacted": {"shape": "planar", "distances_between_neighbours_ang": [2.51, 2.59, 2.72], "each_atom's_nearest_in_the_slab_ang": ["Se 2.30, Se 2.37, Se 2.53", "Se 2.33, Se 2.38, Se 2.42", "Se 2.42, Mo 2.63, Mo 2.74, Mo 2.78"], "heights_over_the_clean_slab's_highest_atom_but_H_ang": [1.42, 1.37, 0.24], "slab_bonds_parted": {"Mo–Se": 3}, "largest_move_of_a_slab_atom_but_H_ang": 2.63, "bader_charge_e": 0.08, "atoms'_Hirshfeld_moments_muB": [0.3, 0.2, 0.5], "moment_of_the_cell_muB": 1.0, "highest_filled_and_lowest_empty_level_on_the_mesh_from_the_vacuum_eV": [-5.18, -4.6], "distance_to_its_periodic_image_ang": 11.1, "atoms_from_its_middle_ang": ["Rh 0.73 -1.26 0.41", "Rh -1.39 0.08 0.36", "Rh 0.66 1.18 -0.77"], "nearest_slab_atoms_ang": ["Se 2.33 -1.91 -1.10", "Se -2.99 1.02 -1.05", "Se 0.51 0.77 1.61", "Se -1.31 -2.00 -0.88", "Mo 0.50 2.80 -2.83", "Mo 2.15 0.00 -2.74", "Mo -1.13 0.03 -2.55", "Se 2.11 3.67 -1.10", "Se -1.13 3.69 -1.11", "Se 3.76 0.93 -1.08"]}}, "lone_adatom": {"binding_against_the_free_atom_eV": {"r²SCAN+rVV10": 2.69, "PBEsol": 3.54, "rev-vdW-DF2": 3.0}, "in_r²SCAN+rVV10": {"each_atom's_nearest_in_the_slab_ang": ["Se 2.35, Se 2.35, Se 2.37"], "heights_over_the_clean_slab's_highest_atom_but_H_ang": [1.23], "largest_move_of_a_slab_atom_but_H_ang": 0.18, "bader_charge_e": 0.1, "atoms'_Hirshfeld_moments_muB": [0.7], "moment_of_the_cell_muB": 1.0, "highest_filled_and_lowest_empty_level_on_the_mesh_from_the_vacuum_eV": [-4.92, -4.59]}}, "free_atom's_unpaired_electrons": {"r²SCAN+rVV10": 3.0, "PBEsol": 3.0, "rev-vdW-DF2": 3.0, "HSE06+D3(BJ)": 3.0}, "bulk_metal_cohesive_energy_eV": {"r²SCAN+rVV10": 5.79, "PBEsol": 6.68, "rev-vdW-DF2": 6.11}, "clean_slab_in_r²SCAN+rVV10": {"band_edges_from_the_vacuum_on_a_3x3_mesh_through_Gamma_eV": [-5.58, -4.01]}, "other_runs": "Those of the lone adatom, the clean slab and the other references are in this pair's record of two atoms, and each smaller cluster's in its own.", "notes_on_the_results": {"doubts": ["With 2 and 3 Rh a reacted structure lies lower in r²SCAN+rVV10, so the intact ones that the energies use are only metastable."]}, "run_times": ["relaxations with a learned potential, and not DFT, 4 runs (51 atoms): 1 to 13 s each on one shared H100.", "search for a cluster's structures on the learned potential PET-MAD-S v1.6.0 (51 atoms): 277 s on 8 vCPUs (AMD EPYC).", "search for a cluster's structures on the learned potential PET-OMat-S v1.0.0 (51 atoms): 206 s on 8 vCPUs (AMD EPYC).", "r²SCAN+rVV10 points of a first look at a cluster, in the DFT code, 10 runs (51 atoms): 242 to 653 s each on 8 vCPUs (AMD EPYC, AMD EPYC 9755, Intel Xeon).", "r²SCAN+rVV10 points of a first look at a cluster (first steps chosen on PET-MAD-S v1.6.0, corrected to them), in the DFT code, 3 runs (51 atoms): 285 to 715 s each on 8 vCPUs (AMD EPYC, AMD EPYC 9755, Intel Xeon).", "r²SCAN+rVV10 points of a first look at a cluster (first steps chosen on PET-OMat-S v1.0.0, corrected to them), in the DFT code, 4 runs (51 atoms): 288 to 744 s each on 8 vCPUs (AMD EPYC, AMD EPYC 9755, Intel Xeon).", "r²SCAN+rVV10 points that relax a cluster, in the DFT code, 2 runs (51 atoms): 138 to 165 s each on 8 vCPUs (Intel Xeon).", "r²SCAN+rVV10 points that relax a cluster (first steps chosen on PET-OMat-S v1.0.0, corrected to them), in the DFT code, 3 runs (51 atoms): 67 to 307 s each on 8 vCPUs (AMD EPYC, AMD EPYC 9755).", "r²SCAN+rVV10 points that relax a cluster (first steps chosen on PET-MAD-S v1.6.0, corrected to them), in the DFT code (51 atoms): 145 s on 8 vCPUs (AMD EPYC).", "r²SCAN+rVV10 points that relax a cluster, with the search for lower states, in the DFT code (51 atoms): 363 s on 16 vCPUs (AMD EPYC).", "r²SCAN+rVV10 points that relax a cluster, with the search for lower states (first steps chosen on PET-MAD-S v1.6.0, corrected to them), in the DFT code (51 atoms): 569 s on 16 vCPUs (AMD EPYC).", "r²SCAN+rVV10 points that relax a cluster, with the search for lower states (first steps chosen on PET-OMat-S v1.0.0, corrected to them), in the DFT code (51 atoms): 588 s on 16 vCPUs (AMD EPYC 9755).", "PBEsol points that relax a cluster, with the search for lower states, in the DFT code (51 atoms): 257 s on 16 vCPUs (Intel Xeon 6975P-C).", "rev-vdW-DF2 points that relax a cluster, with the search for lower states, in the DFT code (51 atoms): 239 s on 16 vCPUs (AMD EPYC).", "r²SCAN+rVV10 single points of a cluster lifted off its slab, with the search for lower states, in the DFT code, 2 runs (3 atoms): 431 to 632 s each on 8 vCPUs (AMD EPYC 9755).", "PBEsol points that relax a cluster, with the search for lower states (first steps chosen on PET-MAD-S v1.6.0, corrected to them), in the DFT code (51 atoms): 269 s on 16 vCPUs (Intel Xeon).", "rev-vdW-DF2 points that relax a cluster, with the search for lower states (first steps chosen on PET-MAD-S v1.6.0, corrected to them), in the DFT code (51 atoms): 212 s on 16 vCPUs (AMD EPYC)."]}